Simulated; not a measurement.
{"series": "Pairs of Y on a site of Hf with a defect on a site of Hf in polar Hf0.5Zr0.5O2 with its cations ordered, at the charge -2", "what_changes": "the partner", "about": "These values are gathered from the members' own records, and the series may have further members that aren't given here. A pair of members is compared in the methods that have both. The methods disagree on it if two put it in opposite orders, each by more than any stated margin, and it's otherwise too close to tell if one is within that margin. Signs are counted likewise. A percentage is null where the mean size is within the margin. Agreement between methods doesn't show that they're right.", "quantities": [{"quantity": "the relaxation volume with the Fermi level tied to the valence band's edge, in Å³", "methods_and_checks": ["Plane-wave PAW DFT, from supercells' stresses, with each method on its own lattice. Against measurements, and as a share of their mean size, HSE06 missed the volumes of 12 dopants in Si, Ge, GaAs and diamond by 20% on average, the pressure shifts of 16 levels in Si, Ge, GaAs and InP by 19%, and the traceless dipoles of 6 defects in Si and diamond by 26%, with every clear sign right. Most of those levels' shifts are largely the band's own. No other host was checked, and so no oxide or nitride."], "members": [{"member": "La on a site of Hf", "note": "In the search this pair lay above its separated parts at every Fermi level, so it isn't bound, and would last only while they can't move.", "HSE06": 22.6, "DD-r²SCAN": 23.1, "r²SCAN": 23.3}, {"member": "Sc on a site of Hf", "note": "In the search this pair lay above its separated parts at every Fermi level, so it isn't bound, and would last only while they can't move.", "HSE06": 8.3, "DD-r²SCAN": 8.7, "r²SCAN": 8.7}], "agreement": {"margin": 0.7, "all methods": {"on_each_member's_sign": {"agree": 2, "disagree": 0}, "on_each_pair's_order": {"agree": 1, "disagree": 0}}, "DD-r²SCAN against HSE06": {"on_each_member's_sign": {"agree": 2, "disagree": 0}, "on_each_pair's_order": {"agree": 1, "disagree": 0}, "mean_difference": 0.45, "mean_absolute_difference_as_percent_of_the_mean_size": 2.9, "mean_absolute_difference_in_changes_between_members_as_percent_of_their_mean_size": 0.7}, "r²SCAN against HSE06": {"on_each_member's_sign": {"agree": 2, "disagree": 0}, "on_each_pair's_order": {"agree": 1, "disagree": 0}, "mean_difference": 0.55, "mean_absolute_difference_as_percent_of_the_mean_size": 3.6, "mean_absolute_difference_in_changes_between_members_as_percent_of_their_mean_size": 2.1}}}]}